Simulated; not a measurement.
{"property": "how strain changes a point defect's energies", "host": "β-Ga2O3", "formula": "Ga2O3", "defect": "Li on a site of Ga paired with Zn on a site of Ga", "symbol": "Li_Ga–Zn_Ga", "method": "Plane-wave PAW DFT, in a supercell of 170 sites with one k-point away from Γ, Gaussian smearing of 0.01 eV and no symmetry, at 0 K and without vibrations, dispersion or spin–orbit coupling. Each charge starts from its own lowest site, structure and spin, which a search of many sites, rebonded shapes and random moves had found in r²SCAN and HSE06, without strain and with an older build. HSE06 relaxed the atoms to 0.005 eV/Å without strain, and to 0.01 at each strain of the series. DD-r²SCAN and r²SCAN each moved the atoms again, without strain. Each method has its own lattice and elastic constants, and its cutoff's middle is 510 eV in HSE06, 570 eV in DD-r²SCAN and 570 eV in r²SCAN. DD-r²SCAN is a dielectric-dependent global hybrid on r²SCAN, whose 26.5% of exact exchange is the inverse of r²SCAN's optical permittivity. G₀W₀ gives only the slope of the host's gap, on r²SCAN's orbitals and lattice and among 4×2×2 k-points, and warned that its gap or screening isn't converged. Each relaxed cell was searched for lower electronic states, with an open shell's net spin held. A strained one starts from the unstrained structure and magnetic order, so another form may come lower under strain. Dipoles come from the stress less the perfect supercell's, averaged over the defect's own symmetry. Charged formation energies have Kumagai and Oba's correction, with r²SCAN's static permittivity and its slope in the strain. Their dipoles take the band edge's own slope, in place of the program's estimated offset.", "known_error": "Against measurements, and as a share of their mean size, HSE06 missed the volumes of 12 dopants in Si, Ge, GaAs and diamond by 20% on average, the pressure shifts of 16 levels in Si, Ge, GaAs and InP by 19%, and the traceless dipoles of 6 defects in Si and diamond by 26%, with every clear sign right. Most of those levels' shifts are largely the band's own. No other host was checked, and so no oxide or nitride.", "definitions": "Strain and stress are positive in tension. The conventional cell's a lies along x and its b in the plane of x and y, and tensors are listed as xx, yy, zz, yz, xz and xy. The elastic dipole is minus the formation energy's slope in the strain, with the atoms' chemical potentials fixed. The relaxation volume is that energy's slope in the pressure, where 1 Å³ is 6.24 meV/GPa. It's the crystal's change of volume at a fixed number of sites. An atom's listed neighbours are only its nearest, and may leave out bonds that are over about a tenth longer. A charged defect's values depend on where its electrons go, and have the Fermi level tied to the valence band's top unless they name the conduction band. Where a strain splits either edge, dipoles and slopes take its mean, while the series takes the highest valence state and the lowest conduction one. Under biaxial strain the crystal is a film on the named plane with a free face, and under uniaxial stress a bar along the named direction with free sides, both by linear elasticity. The values hold only for the printed form and its copies under the host's symmetry. Any form on an unlike site or along an unlike bond wasn't strained, though it can lie close in energy and have slopes of the other sign.", "notes": ["At the charge -2: In the search this pair lay above its separated parts at every Fermi level, so it isn't bound, and would last only while they can't move.", "By the search it can also take the charge -3 and +1, at which it wasn't strained.", "All the methods share a supercell and k-point that needn't have the host's symmetry. Where an unpaired electron has nearly equal orbitals to choose from, that can pick one or turn the dipole."], "host_crystal": {"space_group": "C2/m", "a_b_c_Å": {"HSE06": [12.279, 3.042, 5.808], "DD-r²SCAN": [12.163, 3.017, 5.77], "r²SCAN": [12.256, 3.04, 5.809]}, "β_in_HSE06_degrees": 103.8, "volume_per_atom_Å3": {"HSE06": 10.53, "DD-r²SCAN": 10.28, "r²SCAN": 10.51}, "bulk_modulus_GPa": {"HSE06": 181, "DD-r²SCAN": 197, "r²SCAN": 181}, "elastic_constants_in_HSE06_GPa": {"C11": 246, "C12": 127, "C13": 135, "C15": -19, "C22": 357, "C23": 81, "C25": 14, "C33": 358, "C35": 8, "C44": 52, "C46": 18, "C55": 76, "C66": 99}, "band_gap_eV": {"HSE06": 4.19, "DD-r²SCAN": 5.74, "r²SCAN": 3.02}, "gap_under_pressure_meV_per_GPa": {"HSE06": 46.3, "DD-r²SCAN": 44.7, "r²SCAN": 45.0, "G₀W₀": 53.8}, "dipole_to_add_per_unit_charge_for_the_conduction_band_in_HSE06_eV": [8.4, 7.8, 9.0, 0.0, -0.6, 0.0]}, "states": [{"charge": 0, "net_spin_μB": 1, "structure_in_HSE06": {"point_group_within_0.04_Å": "1", "in_words": "One Li has 3 O at 1.85 to 1.94 Å and 1 O at 2.12 Å, and lies 0.16 Å from a site of Ga, which in the perfect crystal has 4 neighbours at a mean 1.84 Å. One Zn has 3 O at 1.87 to 1.94 Å and 1 O at 2.14 Å, and lies on a site of Ga, which in the perfect crystal has 4 neighbours at a mean 1.84 Å. The host's other largest moves are O by 0.68 Å, O by 0.68 Å and O by 0.31 Å. The largest moments, in μB, are 0.62 on O and 0.30 on O.", "nearest_atoms_Å": ["Li -0.82 -0.02 -1.62", "Zn 0.81 0.02 1.62", "O -1.10 -0.04 -3.45", "O -2.16 -0.06 -0.32", "O 1.13 -0.05 3.46", "O 2.19 -0.06 0.29", "O -0.25 1.54 1.04", "O 0.29 1.49 -1.17", "O 0.20 -1.65 -0.72", "O -0.12 -1.66 0.70"]}, "Bader_charges_and_volumes_in_HSE06": "Li +0.89 e and 3.0 Å³; Zn +1.35 e and 10.4 Å³; the perfect host's Ga +2.01 e and 7.7 Å³; the perfect host's O -1.34 e and 12.4 Å³", "elastic_dipole_eV": {"HSE06": [17.1, 7.0, -1.1, -0.3, 1.1, -0.1], "DD-r²SCAN": [17.7, 6.7, -0.3, -0.4, 1.3, -0.2], "r²SCAN": [16.0, 6.1, -1.0, -0.3, 1.3, -0.1]}, "relaxation_volume_Å3": {"HSE06": 8.2, "DD-r²SCAN": 7.9, "r²SCAN": 7.7}, "slopes_of_the_formation_energy": {"meV_per_%_of_biaxial_strain": {"(0 0 1)": {"HSE06": -249, "DD-r²SCAN": -248, "r²SCAN": -230}}, "meV_per_%_of_strain_under_uniaxial_stress": {"[1 0 0]": {"HSE06": -158, "DD-r²SCAN": -163, "r²SCAN": -150}}}}, {"charge": -1, "net_spin_μB": 0, "structure_in_HSE06": {"point_group_within_0.1_Å": "1", "in_words": "One Li has 3 O at 1.85 to 1.91 Å and 1 O at 2.15 Å, and lies on a site of Ga, which in the perfect crystal has 4 neighbours at a mean 1.84 Å. One Zn has 3 O at 1.89 to 1.92 Å and 1 O at 2.15 Å, and lies on a site of Ga, which in the perfect crystal has 4 neighbours at a mean 1.84 Å. The host's other largest moves are O by 0.69 Å and O by 0.67 Å.", "nearest_atoms_Å": ["Li -0.79 0.00 -1.62", "Zn 0.78 0.00 1.62", "O 0.35 -1.44 -1.35", "O -1.16 0.09 -3.46", "O 1.13 0.10 3.47", "O -0.36 -1.50 1.39", "O -2.16 0.11 -0.30", "O 2.16 0.11 0.30", "O -0.15 1.71 0.70", "O 0.17 1.70 -0.72"]}, "Bader_charges_and_volumes_in_HSE06": "Li +0.89 e and 3.0 Å³; Zn +1.34 e and 10.4 Å³", "elastic_dipole_eV": {"HSE06": [14.1, 6.3, 1.4, -0.2, 0.2, 0.2], "DD-r²SCAN": [14.5, 6.0, 1.4, -0.2, 0.4, 0.2], "r²SCAN": [13.6, 5.7, 1.1, -0.2, 0.6, 0.1]}, "relaxation_volume_Å3": {"HSE06": 7.4, "DD-r²SCAN": 6.9, "r²SCAN": 7.1}, "relaxation_volume_with_the_Fermi_level_at_the_conduction_band_Å3": {"HSE06": 0.0, "DD-r²SCAN": -0.2, "r²SCAN": -0.1}, "slopes_of_the_formation_energy": {"meV_per_%_of_biaxial_strain": {"(0 0 1)": {"HSE06": -196, "DD-r²SCAN": -196, "r²SCAN": -188}}, "meV_per_%_of_strain_under_uniaxial_stress": {"[1 0 0]": {"HSE06": -118, "DD-r²SCAN": -124, "r²SCAN": -118}}}}, {"charge": -2, "net_spin_μB": 1, "structure_in_HSE06": {"point_group_within_0.04_Å": "1", "in_words": "One Zn has 4 O at 1.90 to 1.98 Å, and lies on a site of Ga, which in the perfect crystal has 4 neighbours at a mean 1.84 Å. One Li has 4 O at 1.99 to 2.08 Å and 2 O at 2.28 Å, and lies 0.18 Å from a site of Ga, which in the perfect crystal has 6 neighbours at a mean 2.00 Å. The largest moments, in μB, are 0.81 on O.", "nearest_atoms_Å": ["Zn 1.56 0.78 0.28", "Li -1.56 -0.78 -0.28", "O 2.01 0.73 2.13", "O 0.48 2.32 -0.04", "O 2.93 0.74 -1.10", "O 0.51 -0.85 -0.06", "O -1.86 0.82 0.85", "O -1.84 -2.40 0.86", "O -3.38 -0.79 -1.13", "O -1.26 0.88 -1.81", "O -1.26 -2.46 -1.80"]}, "Bader_charges_and_volumes_in_HSE06": "Zn +1.34 e and 10.0 Å³; Li +0.90 e and 2.9 Å³", "elastic_dipole_eV": {"HSE06": [7.9, 8.0, 6.5, 0.0, -0.8, -0.3], "DD-r²SCAN": [7.6, 7.8, 7.3, -0.1, -1.2, -0.3], "r²SCAN": [7.2, 6.9, 5.0, 0.0, -0.3, -0.3]}, "relaxation_volume_Å3": {"HSE06": 6.7, "DD-r²SCAN": 6.1, "r²SCAN": 5.8}, "relaxation_volume_with_the_Fermi_level_at_the_conduction_band_Å3": {"HSE06": -8.2, "DD-r²SCAN": -8.2, "r²SCAN": -8.6}, "slopes_of_the_formation_energy": {"meV_per_%_of_biaxial_strain": {"(0 0 1)": {"HSE06": -119, "DD-r²SCAN": -107, "r²SCAN": -109}}, "meV_per_%_of_strain_under_uniaxial_stress": {"[1 0 0]": {"HSE06": -32, "DD-r²SCAN": -25, "r²SCAN": -34}}}}], "levels": [{"transition": "(0/-1)", "above_the_valence_band_eV": {"HSE06": 1.63, "DD-r²SCAN": 2.34, "r²SCAN": 0.91}, "growth_of_its_distance_from_the_valence_band_meV_per_GPa": {"HSE06": -5, "DD-r²SCAN": -6, "r²SCAN": -3}, "growth_of_its_distance_from_the_conduction_band_meV_per_GPa": {"HSE06": 51, "DD-r²SCAN": 51, "r²SCAN": 48}}, {"transition": "(-1/-2)", "notes": ["These charges' lowest forms are different centres, on unlike sites, along unlike axes or with their parts exchanged. So this level and its shifts hold only if the defect can move from one to the other."], "above_the_valence_band_eV": {"HSE06": 1.84, "DD-r²SCAN": 2.19, "r²SCAN": 0.68}, "growth_of_its_distance_from_the_valence_band_meV_per_GPa": {"HSE06": -5, "DD-r²SCAN": -5, "r²SCAN": -8}, "growth_of_its_distance_from_the_conduction_band_meV_per_GPa": {"HSE06": 51, "DD-r²SCAN": 50, "r²SCAN": 53}}], "agreement_of_the_methods": "Each of the defect's volumes and slopes has 3 methods. Of the 14 that aren't close to zero, they agree on every sign, and their range is a median 7% of the largest size. They agree on the order of the charges' volumes.", "series_in_HSE06": {"hydrostatic_pressure": {"volume_change_%": [-1.5, 0.0, 1.5], "pressure_GPa": [2.8, 0.0, -2.63], "band_gap_eV": [4.316, 4.19, 4.065], "charge_0": {"change_in_formation_energy_meV": [136, 0, -142], "mean_distance_from_Li_to_its_3_nearest_O_Å": [1.867, 1.883, 1.901], "mean_distance_from_Zn_to_its_3_nearest_O_Å": [1.9, 1.909, 1.918]}, "charge_-1": {"change_in_formation_energy_meV": [122, 0, -131], "mean_distance_from_Li_to_its_3_nearest_O_Å": [1.863, 1.88, 1.897], "mean_distance_from_Zn_to_its_3_nearest_O_Å": [1.892, 1.901, 1.91]}, "charge_-2": {"change_in_formation_energy_meV": [107, 0, -120], "mean_distance_from_Zn_to_its_4_nearest_O_Å": [1.925, 1.934, 1.942], "mean_distance_from_Li_to_its_4_nearest_O_Å": [2.007, 2.02, 2.034]}, "(0/-1)_above_the_valence_band_eV": [1.614, 1.628, 1.638], "(-1/-2)_between_different_centres_above_the_valence_band_eV": [1.827, 1.842, 1.853]}, "biaxial_strain_on_(0 0 1)": {"strain_%": [-2.0, -1.0, 0.0, 1.0, 2.0], "stress_GPa": [-7.17, -3.62, 0.0, 3.62, 7.17], "volume_change_per_unit_strain": 1.39, "band_gap_eV": [4.386, 4.293, 4.19, 4.038, 3.861], "rise_of_the_valence_top_beyond_its_mean_slope_meV": [-2, -1, 0, 41, 98], "charge_0": {"change_in_formation_energy_meV": [472, 242, 0, -258, -536], "mean_distance_from_Li_to_its_3_nearest_O_Å": [1.863, 1.873, 1.883, 1.895, 1.908], "mean_distance_from_Zn_to_its_3_nearest_O_Å": [1.897, 1.903, 1.909, 1.915, 1.922]}, "charge_-1": {"change_in_formation_energy_meV": [354, 187, 0, -249, -537], "mean_distance_from_Li_to_its_3_nearest_O_Å": [1.86, 1.869, 1.88, 1.892, 1.904], "mean_distance_from_Zn_to_its_3_nearest_O_Å": [1.889, 1.894, 1.901, 1.908, 1.915]}, "charge_-2": {"change_in_formation_energy_meV": [154, 99, 0, -218, -503], "mean_distance_from_Zn_to_its_4_nearest_O_Å": [1.922, 1.927, 1.934, 1.941, 1.949], "mean_distance_from_Li_to_its_4_nearest_O_Å": [2.004, 2.009, 2.02, 2.035, 2.052]}, "(0/-1)_above_the_valence_band_eV": [1.51, 1.573, 1.628, 1.637, 1.627], "(-1/-2)_between_different_centres_above_the_valence_band_eV": [1.641, 1.754, 1.842, 1.872, 1.876]}, "uniaxial_stress_along_[1 0 0]": {"strain_%": [-1.0, 0.0, 1.0], "stress_GPa": [-1.6, 0.0, 1.59], "volume_change_per_unit_strain": 0.39, "band_gap_eV": [4.221, 4.19, 4.157], "charge_0": {"change_in_formation_energy_meV": [159, 0, -158], "mean_distance_from_Li_to_its_3_nearest_O_Å": [1.881, 1.883, 1.887], "mean_distance_from_Zn_to_its_3_nearest_O_Å": [1.907, 1.909, 1.911]}, "charge_-1": {"change_in_formation_energy_meV": [118, 0, -121], "mean_distance_from_Li_to_its_3_nearest_O_Å": [1.876, 1.88, 1.885], "mean_distance_from_Zn_to_its_3_nearest_O_Å": [1.898, 1.901, 1.903]}, "charge_-2": {"change_in_formation_energy_meV": [27, 0, -40], "mean_distance_from_Zn_to_its_4_nearest_O_Å": [1.933, 1.934, 1.935], "mean_distance_from_Li_to_its_4_nearest_O_Å": [2.018, 2.02, 2.025]}, "(0/-1)_above_the_valence_band_eV": [1.587, 1.628, 1.664], "(-1/-2)_between_different_centres_above_the_valence_band_eV": [1.751, 1.842, 1.923]}}, "run_times": ["HSE06 relaxation and search for lower states of the perfect supercell, in the DFT code (170 atoms): 29 s on one H200.", "HSE06 relaxation and search for lower states, in the DFT code, 3 runs (170 atoms): 34 to 45 s each on one H100.", "HSE06 relaxations and searches for lower states under strain of the perfect supercell, in the DFT code, 2 runs (170 atoms): 53 to 57 s each on one H200.", "HSE06 relaxations and searches for lower states under strain of the perfect supercell, in the DFT code (170 atoms): 91 s on one H100.", "HSE06 relaxations and searches for lower states under strain, in the DFT code, 3 runs (170 atoms): 200 to 245 s each on one H100.", "DD-r²SCAN relaxation and search for lower states of the perfect supercell, in the DFT code (170 atoms): 42 s on one H200.", "DD-r²SCAN relaxation and search for lower states, in the DFT code, 3 runs (170 atoms): 43 to 53 s each on one H100.", "r²SCAN relaxation and search for lower states of the perfect supercell, in the DFT code (170 atoms): 139 s on 8 vCPUs (AMD EPYC).", "r²SCAN relaxation and search for lower states, in the DFT code, 3 runs (170 atoms): 310 to 461 s each on 8 vCPUs (AMD EPYC 9755)."]}